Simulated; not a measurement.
{"film": "amorphous In–Ga oxide (In:Ga = 3:1)", "defect": "one added O", "series": "Added O atoms in amorphous In–Ga oxide (In:Ga = 3:1), from site to site", "method": "Plane-wave PAW DFT in our DFT code, at the one k-point (¼, ¼, ¼) and at the film's own fixed lattice. r²SCAN found the structures, with the middle of a smooth cutoff at 330 eV in the searches and then at 540 eV. HSE06, DD-PBE0 and HISS are single points at those structures, at 510 eV. DD-PBE0 has 1/ε∞ = 0.255 of exact exchange, by the film's calculated ε∞, and HISS is a double range-separated hybrid. An even number of electrons was relaxed without spin, and then tested for a lower magnetic state in r²SCAN, but in the hybrids only at a peroxide's saddles with a narrow gap. \"HSE06, relaxed\" is no single point, but has each structure converged again in HSE06. At each charge DFT relaxed starting structures about the site. Where a first round of those gave a form of the wanted sort, with an even number of electrons, a learned potential proposed more. The lowest form of that sort was taken, which needn't be the lowest in the cell. Where hops were searched, it then settled, step by step, into any lower minimum that it reaches with its charge kept, either over less than 0.2 eV or, if that minimum is no hop away, by a way no higher than its lowest hop. The film wasn't annealed about it. At −2 the added O is an oxide ion like the rest, and is taken to be the one that is left over when all O are matched to the perfect film's sites by the least movement. At 0 two O are bonded, as a peroxide. The first starts lay within about 3.5 Å of the chosen O, and were followed wherever they relaxed to. The charge −1, which has one hole within 4.2 Å of the added O, was searched from their forms. A single hole counts as trapped if two atoms have at least 0.45 of its spin in r²SCAN, by Hirshfeld's moments. r²SCAN tends to spread a hole, and to distort the film too little about it. It may find none where a hybrid would, and the hybrids' single points may bind one too weakly. That, or a missed form, would make the correlation energy U too low. So a hole was also relaxed in HSE06 directly, with the metals pushed back from one O near the defect, and the spin set there. It began from r²SCAN's lowest minimum, or from the form with no hole, and r²SCAN's starts may include its result. In \"HSE06, relaxed\", levels and comparisons between sites take the lower of the two forms, unless that hole went over 4.2 Å away. Where it's over 0.1 eV the lower, those comparisons leave out the other methods' values that involve this charge, as a film's means always do. They leave out those values in every method where HSE06's hole didn't stay at the defect, and r²SCAN's lies over 0.2 eV above one that spread or went elsewhere. A hop moves the defect by over 1.5 Å, or changes which anions are bonded to each other. It keeps its charge all the way, and in r²SCAN has a barrier back of at least 0.15 eV. Ways on which the charge leaves for a band weren't aimed at, and don't count. An oxide ion often moves by pushing on the next, so any O within 3 Å of it may make that move. But where the spare's own place moves no more than 1.5 Å, it's called a rearrangement, and isn't ranked among the ion's hops. A peroxide's paths were searched without spin, so a lower one on which its two holes part would be missed. A hop's barrier is r²SCAN's highest saddle over the start, with no zero-point energy or correction for images. Where it has several, those within 0.1 eV of that one were tested too, and some lower ones, as where its prefactor is large. So was every saddle at which a peroxide's bond is over 1.6 Å long, or shared with a third O, as the hybrids raise those. Its rate adds the waiting time over any of them that lengthens the wait by a quarter or more in some method. An untested one may still be the slowest. A rate is along that one way, and counts no time in any minimum but the start. A hop's end may fall further. A single hop may be undone, so these aren't the activation energies of diffusion. Climbing-image nudged elastic bands (NEBs) ran towards the likeliest neighbouring minima. A saddle was sought at each hump, and any that converged was relaxed down both sides, until saddles, or NEBs with no hump, joined the two ends, or a few rounds had run. The lowest hops found are given, with each sort of end in turn. Rates are from harmonic transition-state theory with quantum modes and no thermal expansion, times Skodje and Truhlar's tunnelling factor for a parabolic barrier. A prefactor is one saddle's rate divided by exp(−barrier/kT), so it includes the zero-point energy, which the barrier leaves out. Every method's rate has r²SCAN's prefactor, in which any other mode within 15 cm⁻¹ of zero counts as 15. The modes are the whole cell's, at the lower cutoff. Structures and charges are r²SCAN's. A way that was still unjoined after a few rounds of NEBs was dropped, unless those put it under every joined hop, in which case more were run. In, Ga and Zn count as bonded to O, F or N within 2.65, 2.35 and 2.5 Å, and to Cl within 0.35 more. Two anions are bonded within 2.1 Å, or 2.3 with Cl. A metal's count of O leaves out an added O₂. Its bond to O is broken or made if it passes that length by 0.15 Å on both sides.", "film's_making": "The film is modelled by 8 cubic, periodic and stoichiometric cells of 180 atoms, with no surface and no hydrogen of their own. A learned potential cooled each from a melt, at 10 K/ps from 1,900 to 700 K, at no pressure. r²SCAN relaxed the cells to zero pressure, though a cube keeps a shear stress of about 1 GPa, and aged them: it put a vacancy (neutral, and +2) or a proton at each O, or a hydride beside each metal atom, relaxed, undid that and relaxed again, and kept any form that was over 0.04 eV lower with no O–O or metal–metal bond. A wider search can still find lower ones. A sputtered or ALD film isn't made so, and its structure may differ.", "known_errors": "At 14 sites of seven such defects in two compositions, r²SCAN's search was repeated with about twice the starts and paths. Two, of F and Cl in an O's place, found lower starts and hadn't ended. Of the others' 14 lowest barriers, eight stayed within 0.05 eV, and six fell, by 3 to 23%, so a lower hop is often missed. Converged again in cells four times as large, in r²SCAN at the lower cutoff, 13 barriers moved by 0.06 eV (root mean square; 4% of their mean), and one of them by about 20%. Another, which moves 26 atoms, didn't converge there. At the same structures, 94 r²SCAN barriers, none of them O₂'s, differed in VASP by 0.05 eV (root mean square; 4% of their mean), and the oxide ion's by 9%. Against the RPA at the same structures, 131 barriers of F, Cl, N₂ and the oxide ion differed by 8% in r²SCAN, 4% in HSE06, 5% in DD-PBE0 and 14% in HISS (root mean squares, over their mean of 1.3 eV). But 31 of a peroxide were on average 5% under the RPA's in r²SCAN, and 28% over it in HSE06, 33% in DD-PBE0 and 55% in HISS. These defects' prefactors weren't tested, and nor was the harmonic approximation.", "lab_check": "We know of no measured barrier or rate that is surely this defect's, so these values are unchecked.", "cell": {"atoms": "In54 Ga18 O108", "side_Å": 13.27, "film's_density_g/cm³": 6.51}, "site": "cell 1, site 148, an O that was chosen at random, apart from its cell's others, though its defect then led to a lower form of the cell", "charges": [{"charge": "−2", "start": {"it_is": "an oxide ion", "its_anions": [{"atom": "O", "its_metals_(and_how_many_O_each_has)": "Ga at 2.03 Å (6 O), In at 2.21 Å (5 O), In at 2.30 Å (6 O), In at 2.31 Å (6 O)", "Bader_charge_e": -1.31}]}, "other_charges'_lowest_forms,_with_electrons_at_the_conduction_edge": {"0": {"away_Å": 4.0, "over_this_start,_with_that_move_but_no_barrier_eV": {"r²SCAN": 0.8, "HSE06": 0.87, "DD-PBE0": 1.51, "HISS": 1.52, "HSE06, relaxed": 0.95}}, "−1": {"away_Å": 0.2, "over_this_start,_with_that_move_but_no_barrier_eV": {"r²SCAN": 0.63, "HSE06": 0.87, "DD-PBE0": 1.2, "HISS": 1.33, "HSE06, relaxed": 0.93}}}, "search": "22 relaxations at neighbouring places, 19 NEBs and 20 saddles, some of which may be the same", "hops": [{"hop": "the spare oxide ion moves on", "the_spare's_place_moves,_whichever_O_takes_it,_by_Å": 7.34, "saddles_on_the_way": 2, "film's_change": {"furthest_move": "O by 1.93 Å", "move_over_0.5_Å": "5 O, 1 Ga and 2 In", "bonds_broken": "8 In–O and 1 Ga–O", "bonds_made": "7 In–O"}, "saddle": {"its_unstable_mode_moves_most": "O", "moving_O's_metals": "In at 2.09 Å (6 O), In at 2.10 Å (6 O), In at 2.37 Å (6 O)", "atoms_within_3.5_Å_of_the_moving_O_xyz": "O 0.00 0.00 0.00; In -1.67 -1.26 0.15; In 1.46 0.11 1.51; In -1.02 2.07 0.53; O -2.50 0.80 -0.30; O 1.00 2.32 1.01; O 2.76 0.61 -0.12; In 0.65 -0.98 -2.57; O -1.06 -1.92 -1.90; O -0.43 2.48 -1.47; In 1.69 2.15 -1.19; O -0.53 -2.86 1.00; O 0.13 -0.47 3.11; In -1.86 1.09 -2.29; O 2.09 0.58 -2.66", "imaginary_wavenumber_cm⁻¹": 47}, "end": {"it_is": "an oxide ion", "its_anions": [{"atom": "O", "its_metals_(and_how_many_O_each_has)": "In at 2.14 Å (6 O), In at 2.18 Å (6 O), In at 2.25 Å (6 O), In at 2.61 Å (7 O)", "Bader_charge_e": -1.34}]}, "end_over_the_start_eV": {"HSE06": -0.49, "DD-PBE0": -0.51, "HISS": -0.86, "HSE06, relaxed": -0.47}, "barrier_eV": {"r²SCAN": 0.21, "HSE06": 0.01, "DD-PBE0": 0.01}, "barrier's_range_across_methods": {"eV": 0.4}, "zero-point_change_eV": 0.06, "other_saddles_that_slow_it": [{"over_r²SCAN's_highest_eV": {"r²SCAN": -0.05, "HSE06": -0.13, "DD-PBE0": -0.14, "HISS": -0.28}, "imaginary_wavenumber_cm⁻¹": 106, "zero-point_change_eV": 0.1, "prefactor_THz": {"100 °C": 0.017, "250 °C": 0.027, "400 °C": 0.033}}], "rates": {"100 °C": {"prefactor_THz": 0.11, "log10_of_the_rate_per_second": {"r²SCAN": 7.8}}, "250 °C": {"prefactor_THz": 0.15, "log10_of_the_rate_per_second": {"r²SCAN": 8.7}}, "400 °C": {"prefactor_THz": 0.17, "log10_of_the_rate_per_second": {"r²SCAN": 9.1}}}, "notes": ["At the saddle, relaxing in HSE06 led to another structure, with a move of 0.7 Å, so that has no value.", "No rate is given where the highest saddle counted, with its zero-point energy, is under 2kT, or where it would pass kT/h, as the theory then fails.", "Its rates count the other saddle given too, while the barrier and the prefactor beside them are those of r²SCAN's highest alone. A height over it is from single points at both saddles, as the search left them, with spin tested only at a narrow gap."]}, {"hop": "the spare oxide ion moves on", "the_spare's_place_moves,_whichever_O_takes_it,_by_Å": 4.05, "saddles_on_the_way": 2, "film's_change": {"furthest_move": "O by 1.62 Å", "move_over_0.5_Å": "6 O, 1 Ga and 2 In", "bonds_broken": "11 In–O and 1 Ga–O", "bonds_made": "7 In–O and 1 Ga–O"}, "saddle": {"its_unstable_mode_moves_most": "O", "moving_O's_metals": "Ga at 1.92 Å (5 O), In at 2.30 Å (6 O), In at 2.34 Å (6 O)", "atoms_within_3.5_Å_of_the_moving_O_xyz": "O 0.00 0.00 0.00; Ga 1.44 -0.57 -1.13; In 0.75 2.11 -0.53; In -0.76 -1.34 1.76; O 2.57 0.76 -0.20; O 1.07 1.05 -2.34; In -2.58 -0.22 -1.04; O -2.58 -0.58 0.96; O 0.31 -1.59 -2.30; O -0.98 2.63 0.59; O -0.19 -2.91 0.41; In 2.29 0.54 1.82; O 1.44 -1.42 2.24; O -1.14 0.30 2.98; O 2.50 -2.02 -0.40; O -2.07 1.19 -2.41; In -2.41 1.54 1.87; Ga -0.56 -3.09 -1.46", "imaginary_wavenumber_cm⁻¹": 87}, "end": {"it_is": "an oxide ion", "its_anions": [{"atom": "O", "its_metals_(and_how_many_O_each_has)": "Ga at 1.87 Å (5 O), In at 2.20 Å (6 O), In at 2.22 Å (6 O)", "Bader_charge_e": -1.33}]}, "end_over_the_start_eV": {"r²SCAN": 0.58, "HSE06": 0.31, "DD-PBE0": 0.31, "HISS": 0.07, "HSE06, relaxed": 0.31}, "barrier_eV": {"r²SCAN": 0.83, "HSE06": 0.84, "DD-PBE0": 0.84, "HISS": 0.91, "HSE06, relaxed": 0.84}, "barrier's_range_across_methods": {"eV": 0.08, "percent_of_their_mean": 10}, "zero-point_change_eV": -0.02, "rates": {"100 °C": {"prefactor_THz": 5.4, "log10_of_the_rate_per_second": {"r²SCAN": 1.5, "HSE06": 1.4, "DD-PBE0": 1.3, "HISS": 0.4, "HSE06, relaxed": 1.4}, "range_in_decades": 1.1}, "250 °C": {"prefactor_THz": 5.2, "log10_of_the_rate_per_second": {"r²SCAN": 4.7, "HSE06": 4.6, "DD-PBE0": 4.6, "HISS": 3.9, "HSE06, relaxed": 4.6}, "range_in_decades": 0.8}, "400 °C": {"prefactor_THz": 5.1, "log10_of_the_rate_per_second": {"r²SCAN": 6.5, "HSE06": 6.4, "DD-PBE0": 6.4, "HISS": 5.9, "HSE06, relaxed": 6.4}, "range_in_decades": 0.6}}}], "barriers_of_the_other_hops_that_were_found,_in_r²SCAN_at_the_lower_cutoff_eV": [1.12, 1.38, 1.53, 1.56], "notes": ["r²SCAN's search also met a minimum 0.48 eV under the start, with the defect 4.5 Å away and 12 of the atoms moved by over 0.5 Å."]}, {"charge": "0", "start": {"it_is": "a peroxide ion", "bonds": ["O–O at 1.451 Å"], "its_anions": [{"atom": "O", "its_metals_(and_how_many_O_each_has)": "Ga at 1.91 Å (5 O), In at 2.15 Å (6 O)", "Bader_charge_e": -0.73}, {"atom": "O", "its_metals_(and_how_many_O_each_has)": "In at 2.13 Å (5 O), In at 2.23 Å (6 O)", "Bader_charge_e": -0.65}]}, "other_charges'_lowest_forms,_with_electrons_at_the_conduction_edge": {"−1": {"away_Å": 3.9, "over_this_start,_with_that_move_but_no_barrier_eV": {"r²SCAN": -0.17, "HSE06": 0.0, "DD-PBE0": -0.31, "HSE06, relaxed": -0.03}}, "−2": {"away_Å": 4.0, "over_this_start,_with_that_move_but_no_barrier_eV": {"r²SCAN": -0.8, "HSE06": -0.87, "DD-PBE0": -1.51, "HISS": -1.52, "HSE06, relaxed": -0.95}}}, "search": "36 relaxations at neighbouring places, 19 NEBs and 24 saddles, some of which may be the same", "hops": [{"hop": "the O–O bond passes to another pair of O", "saddles_on_the_way": 1, "film's_change": {"furthest_move": "O by 1.67 Å", "move_over_0.5_Å": "2 O", "bonds_broken": "2 In–O and 1 Ga–O", "bonds_made": "1 Ga–O"}, "saddle": {"its_unstable_mode_moves_most": "O", "bonds": ["O–O at 2.039 Å", "O–O at 1.754 Å"], "its_anions": [{"atom": "O", "its_metals_(and_how_many_O_each_has)": "Ga at 1.91 Å (5 O), In at 2.14 Å (6 O), In at 2.17 Å (5 O)", "Bader_charge_e": -1.14}, {"atom": "O", "its_metals_(and_how_many_O_each_has)": "Ga at 1.97 Å (5 O), In at 2.13 Å (5 O), In at 2.15 Å (6 O)", "Bader_charge_e": -0.97}, {"atom": "O", "its_metals_(and_how_many_O_each_has)": "Ga at 2.20 Å (5 O), In at 2.36 Å (6 O), In at 2.62 Å (6 O)", "Bader_charge_e": -0.63}], "moving_O's_metals": "Ga at 2.20 Å (5 O), In at 2.36 Å (6 O), In at 2.62 Å (6 O)", "atoms_within_3.5_Å_of_the_moving_O_xyz": "O 0.00 0.00 0.00; O -0.20 0.60 1.64; O -0.19 -0.35 -2.00; Ga -1.43 1.60 0.48; In 2.18 -0.90 0.00; In 0.93 1.47 -1.95; O 2.47 0.99 0.96; O -0.33 2.73 -0.72; O -2.52 1.06 -0.85; O 1.24 -2.18 1.39; In -2.31 -0.78 -1.83; O 1.46 -2.52 -1.31; In -1.39 -0.75 2.78; O 2.85 0.30 -1.71; In 1.43 1.49 2.72; Ga 0.60 -3.41 0.14; O -2.89 0.32 1.92", "imaginary_wavenumber_cm⁻¹": 291}, "end": {"it_is": "a peroxide ion", "bonds": ["O–O at 1.468 Å"], "its_anions": [{"atom": "O", "its_metals_(and_how_many_O_each_has)": "Ga at 1.88 Å (4 O)", "Bader_charge_e": -0.66}, {"atom": "O", "its_metals_(and_how_many_O_each_has)": "In at 2.06 Å (5 O), In at 2.08 Å (6 O)", "Bader_charge_e": -0.76}]}, "end_over_the_start_eV": {"r²SCAN": 0.87, "HSE06": 0.87, "DD-PBE0": 0.87, "HISS": 0.9, "HSE06, relaxed": 0.87}, "barrier_eV": {"r²SCAN": 1.11, "HSE06": 1.49, "DD-PBE0": 1.51, "HISS": 1.83, "HSE06, relaxed": 1.52}, "barrier's_range_across_methods": {"eV": 0.72, "percent_of_their_mean": 48}, "zero-point_change_eV": -0.07, "rates": {"100 °C": {"prefactor_THz": 56.0, "log10_of_the_rate_per_second": {"r²SCAN": -1.2, "HSE06": -6.4, "DD-PBE0": -6.7, "HISS": -11.0, "HSE06, relaxed": -6.8}, "range_in_decades": 9.7}, "250 °C": {"prefactor_THz": 41.0, "log10_of_the_rate_per_second": {"r²SCAN": 2.9, "HSE06": -0.8, "DD-PBE0": -1.0, "HISS": -4.0, "HSE06, relaxed": -1.0}, "range_in_decades": 7.0}, "400 °C": {"prefactor_THz": 35.0, "log10_of_the_rate_per_second": {"r²SCAN": 5.2, "HSE06": 2.4, "DD-PBE0": 2.2, "HISS": -0.2, "HSE06, relaxed": 2.2}, "range_in_decades": 5.4}}}], "barriers_of_the_other_hops_that_were_found,_in_r²SCAN_at_the_lower_cutoff_eV": [1.29, 1.3, 1.68, 1.72, 1.78, 2.07], "notes": ["In r²SCAN, HSE06, DD-PBE0, HISS and relaxed HSE06, another charge's lowest form lies under the top of every hop that was found, so it may sooner change its charge in a film that has free electrons. Doing so in place may take more."]}], "note_on_the_runs": "A run of rough relaxations has up to four, with the time of all and the steps of the longest.", "run_times": ["rough r²SCAN relaxations of a search, in our DFT code, 57 runs (181 atoms): 241 to 2,019 s each on 4 vCPUs (AMD EPYC, Intel Xeon).", "rough r²SCAN bands, with their saddles and descents, in our DFT code, 144 runs (181 atoms): 184 to 6,934 s each on 4 vCPUs (AMD EPYC, Intel Xeon).", "r²SCAN saddle search and single point, in our DFT code, 3 runs (181 atoms): 244 to 429 s each on 8 vCPUs (AMD EPYC, Intel Xeon).", "single points in HSE06, DD-PBE0, HISS, with the search for lower states, in our DFT code, 6 runs (181 atoms): 41 to 63 s each on one H100.", "HSE06 saddle search and single point, in our DFT code, 3 runs (181 atoms): 34 to 80 s each on one H100.", "r²SCAN relaxation and single point, in our DFT code, 3 runs (181 atoms): 209 to 351 s each on 8 vCPUs (AMD EPYC, Intel Xeon).", "HSE06 relaxation and single point, in our DFT code, 3 runs (181 atoms): 25 to 36 s each on one H100.", "the whole cell's rough r²SCAN force constants, by finite differences, in our DFT code, 6 runs (181 atoms): 197 to 260 s each on one H100.", "single points in r²SCAN, HSE06, DD-PBE0, HISS, with the search for lower states, in our DFT code, 2 runs (181 atoms): 50 to 60 s each on one H100."]}